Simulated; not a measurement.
{"formula": "Gd3BiO7", "space_group": "P-1", "property": "pair of antisites", "of": {"defect": "Bi and Gd on each other's sites", "charge": 0}, "method": {"name": "r²SCAN supercell, relaxed in a fixed cell", "program": "dft", "known_error": "It wasn't checked against measurement; in our tests larger cells changed it by up to 0.52 eV, and may change it by more where the two atoms aren't neighbours or leave their sites."}, "notes": ["Two nearby atoms of unlike elements, from among Bi and Gd, were exchanged in an antiferromagnetic supercell of 66 atoms that repeats every 10.0 Å, and all atoms were relaxed in the fixed cell.", "Only the neutral defect was calculated, though in a crystal with a gap a charged one may cost less.", "An element's sites are numbered in the order in which the structure lists them.", "The values leave out spin–orbit coupling.", "The remaining notes are on the crystal's structure and ground state.", "The gap in r²SCAN is typically 20 to 30% too narrow, by our tests.", "r²SCAN can choose the wrong magnetic order, or give one to a crystal that really has none."], "caution": "The crystal's structure or ground state is in some doubt; see the notes after the results.", "values": {"energy_to_exchange_two_nearby_atoms_eV": 0.88}, "structure": {"cell": {"a": 6.574, "b": 6.568, "c": 7.737, "alpha": 73.08, "beta": 89.76, "gamma": 81.45}, "sites": [["Gd", "2i", 0.2626, 0.4791, 0.3855], ["Gd", "2i", 0.269, 0.4638, 0.8825], ["Gd", "2i", 0.4616, 0.9953, 0.252], ["Bi", "1a", 0, 0, 0], ["Bi", "1b", 0, 0, 0.5], ["O", "2i", 0.0691, 0.6571, 0.619], ["O", "2i", 0.0745, 0.6729, 0.0391], ["O", "2i", 0.1161, 0.9063, 0.2742], ["O", "2i", 0.294, 0.0714, 0.514], ["O", "2i", 0.2974, 0.0744, 0.9522], ["O", "2i", 0.4427, 0.3541, 0.1672], ["O", "2i", 0.4532, 0.3631, 0.6545]], "relaxed_in": "r²SCAN", "starting_structure": "a guess, made by putting other elements into another crystal's structure, and relaxing or resizing it with learned potentials"}, "ground_state": {"method": "r²SCAN", "program": "dft", "energy_above_hull_meV_per_atom": 0, "magnetic_order": "antiferromagnetic", "kind_of_order_is_decided_in_this_method": false}, "notes_on_the_results": {"notes": ["The cheapest pair is Bi2–Gd3 (3.58 Å), whose exchange takes 0.88 eV.", "The mean distance to the atoms that were nearest to each site goes from 2.11 to 2.29 Å with Gd on Bi2's site (6 O, which end at 2.20 to 2.36 Å) and from 2.35 to 2.21 Å with Bi on Gd3's site (7 O, which end at 2.06 to 2.50 Å).", "The exchanged atoms' moments: Gd −6.8 μB, against −6.8 on its own site. Each is counted in a sphere whose size follows the atom's shortest bond, so part of a change can come from that. The crystal's gap in r²SCAN is 1.87 eV, and the swap leaves no level deep in it, and no free electrons or holes. Its empty levels lie down to about 0.2 eV under the conduction band.", "A learned potential (PET-OMat) gave DFT its first guesses, and found no other low minimum by pushing the atoms around this pair, leaving aside any in which it goes back. Also relaxed: Bi2–Gd3 (4.04 Å), 0.08 eV higher; Bi2–Gd2 (4.05 Å), 0.43 eV higher; Bi1–Gd3 (3.61 Å), 0.57 eV higher; Bi2–Gd1 (3.69 Å), 0.63 eV higher; Bi1–Gd3 (4.03 Å), 0.66 eV higher; Bi1–Gd2 (4.04 Å), 0.82 eV higher; Bi2–Gd1 (3.93 Å), 0.90 eV higher; Bi1–Gd2 (3.63 Å), 0.93 eV higher; Bi1–Gd1 (3.99 Å), 1.84 eV higher.", "The remaining notes are on the crystal's structure and ground state.", "An estimate puts this formula's other structure higher. It rests on a stored DFT result in the DFT code's r²SCAN+rVV10, shifted by a fit to the scale of the DFT code's r²SCAN. Only the shift depends on a structure that a learned potential relaxed.", "The magnetic order is undecided, since the lowest states are too close to rank with confidence."]}, "run_times": {"this_property": ["The learned potential PET-OMat, relaxations of a supercell with an antisite pair (66 atoms, 10 defect positions): 65 s on 16 vCPUs (Intel Xeon).", "r²SCAN relaxation in a fixed cell, 11 runs (66 atoms, 8 k-points, spin-polarised): from 66 s (5 steps) to 3.1 min (16 steps) on 16 vCPUs (AMD EPYC), summing to 18 min.", "r²SCAN single point, 14 runs (spin-polarised): from 15 s (22 atoms, 24 k-points) to 88 s (66 atoms, 18 k-points) on 16 vCPUs (AMD EPYC), summing to 10 min.", "Together these used 7.9 vCPU-hours.", "Its runs, timed or not, include those on the perfect crystal."]}}